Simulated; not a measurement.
{"formula": "CoAsTe", "space_group": "Pbca", "property": "orbital make-up of the electronic states", "method": {"name": "r²SCAN, with Löwdin's projections of the states", "program": "our DFT code", "known_error": "In our tests on 61 crystals, our DFT code and VASP agreed within 0.05 eV on a centre and 1 point on a share nine times in ten, but another choice of orbitals often changes a share by 10 to 60% of itself, and typically moves a centre by 0.1 eV, or by 0.3 for an early metal's d and 0.7 for a metal's p."}, "notes": ["Our DFT code projects the states on free atoms' orbitals, made orthogonal by Löwdin's method, and our own script averages over energy, so counts and shares are approximate.", "A shell's centre is the mean energy of the middle 80% of its filled states, over all its element's atoms, and its marks are the means around their 10% and 90% points. Its count includes its share of the bonds, so a formally empty shell has one too.", "Energies are from the valence-band top, and states are counted down to −12 eV, or −17 for As 4s, As 4p, Te 5s and Te 5p. A shell may have gaps between its marks, so its centre is a mean and needn't be a level. Weight in a distant band can pull a mark far out, and the centre too.", "The shares of the highest filled and the lowest empty state are means over any states that are degenerate with them. Those within 0.3 eV can differ, since a flatter band nearby can outweigh that state.", "The rest of the states lies in shells that aren't named, such as most elements' outer s, or in no orbital, as between the atoms. Most metals' empty p shells aren't projected on, so their neighbours' counts and shares take in part of that weight.", "These states are calculated without spin–orbit coupling, which would split Te 5p."], "caution": "The crystal's structure or ground state is in some doubt; see the notes after the results.", "structure": {"cell": {"a": 5.985, "b": 6.1, "c": 11.956}, "sites": [["Co", "8c", 0.0103, 0.1713, 0.1207], ["As", "8c", 0.1382, 0.6772, 0.5618], ["Te", "8c", 0.1208, 0.0552, 0.3214]], "relaxed_in": "r²SCAN", "starting_structure": "a guess, made by putting other elements into another crystal's structure, and relaxing or resizing it with learned potentials"}, "values": {"filled_shells": {"Co 3d": {"electrons_per_atom": 7.9, "centre_eV": -1.88, "lower_mark_eV": -3.7, "upper_mark_eV": -1.0}, "As 4s": {"electrons_per_atom": 1.7, "centre_eV": -11.12, "lower_mark_eV": -13.4, "upper_mark_eV": -6.8}, "As 4p": {"electrons_per_atom": 3.5, "centre_eV": -3.6, "lower_mark_eV": -7.4, "upper_mark_eV": -1.2}, "Te 5s": {"electrons_per_atom": 1.8, "centre_eV": -11.99, "lower_mark_eV": -13.9, "upper_mark_eV": -7.4}, "Te 5p": {"electrons_per_atom": 4.1, "centre_eV": -3.93, "lower_mark_eV": -7.3, "upper_mark_eV": -1.2}}, "shares_within_0.3_eV_of_the_valence_band_top_percent": {"Te 5p": 33, "As 4p": 32, "Co 3d": 26, "Te 5s": 2, "As 4s": 1, "the rest": 6}, "shares_within_0.3_eV_of_the_conduction_band_bottom_percent": {"Co 3d": 66, "Te 5p": 15, "As 4p": 8, "As 4s": 6, "Te 5s": 3, "the rest": 3}, "shares_of_the_highest_filled_state_percent": {"Te 5p": 40, "As 4p": 39, "Co 3d": 12, "Te 5s": 2, "As 4s": 1, "the rest": 6}, "shares_of_the_lowest_empty_state_percent": {"Co 3d": 74, "Te 5p": 14, "As 4s": 5, "Te 5s": 3, "As 4p": 1, "the rest": 2}}, "ground_state": {"method": "r²SCAN", "program": "our DFT code", "energy_above_hull_meV_per_atom": 0, "magnetic_order": "none"}, "notes_on_the_results": {"notes": ["The remaining notes are on the crystal's structure and ground state.", "The ground state's band edges weren't searched for again with spin–orbit coupling, so its gap with that may be too wide.", "In r²SCAN, a gap as narrow as this crystal's is often half the real one, or less."]}, "run_times": {"this_property": ["Our DFT code, r²SCAN single point with density of states (24 atoms, 75 k-points, 450-point k-mesh for the density of states): 1.7 min on 16 vCPUs (Intel Xeon)."]}}